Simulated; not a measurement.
{"material": "P6/mmm ZrB₂(0001) on I-42m Cu₂CdSiTe₄(103)", "family": "metals on semiconductors and insulators", "design": {"substrate": "Cu2CdSiTe4", "film": "ZrB2", "fit": 1}, "method": "One abrupt interface between two stoichiometric slabs in vacuum, at 0 K, with the film strained to the substrate. Indices are on the axes of each space group's standard setting. Each crystal was relaxed beforehand in r²SCAN+rVV10 in VASP. The learned potential PET-MAD ranked its faces and endings, and with D3 chose the arrangement, and but for magnetic metals and some other magnets set the film's thinning and inner displacements and each slab's far face, which DFT holds as they are. r²SCAN+rVV10 in our DFT code (PAW, 480 eV, dipole correction) relaxed up to 6 Å on each side of the interface, and the same atoms of each slab alone, for up to three pairs of endings. The values are those of the pair with the highest work of separation less the cost of its two cuts, which is the potential's less what the bare slabs gain in DFT. Band edges are those of the unstrained bulk crystals in HSE06, plus any spin–orbit shift from r²SCAN in VASP, lined up by the atoms' potentials in each slab's middle, and followed to the interface along any field there.", "check_against_measurements": {"summary": "The barriers were compared with published measurements on 249 pairs, whatever face was measured and with a pair's two barriers related by its measured gap, and were 0.45 eV off for electrons and 0.53 for holes (root mean square), with the largest misses on wide gaps. Their differences between two substrates under one metal beat predicting none, though for electrons only narrowly without the gaps of over 5 eV, but those between two metals on one substrate didn't: they were 0.44 eV off against 0.38, though 70% of those measured at 0.2 eV or more had the right sign. The works were compared with those of 62 pairs, mostly from liquid drops on ceramics or glass and then raised by 28% (the median by which the solid metals' calculated surface energies exceed their liquids' measured surface tensions), and were 0.76 J/m² too high on average, most of all on nitrides, SiC and diamond, and their differences were worse than predicting none (1.04 against 0.54 J/m²). The dipole is unchecked. Where two metals' barriers were calculated to differ by 0.65 eV or more, the measured difference was typically a third of that, so a ranking of metals is the calculation's, and may not hold in real contacts. The 25 electron barriers that were calculated at 0.6 eV or less, with 1.5 eV or more for holes, were 0.5 eV too low on average. About a fifth of the library was added after this comparison: most of its magnets, ordered alloys and semimetals, every crystal of over 24 atoms, and those with Pr, Nd or a noble gas. Eleven electron barriers with those metals, seven of them Cr's, were then 0.77 eV off, or 0.43 without Cr on BN, which was 2.2 eV too low. Three more were stopped unfinished.", "properties": {"electron barrier": {"bar": "missed, with an error in a change of substrate of 0.63 eV, against a bar of 0.40 and 1.31 for predicting no change", "least_change_taken_as_resolved": "0.65 eV"}, "hole barrier": {"bar": "missed, with an error in a change of substrate of 0.80 eV, against a bar of 0.40 and 1.71 for predicting no change", "least_change_taken_as_resolved": "0.8 eV"}}, "failed": {"a barrier's change between two metals on one substrate": "an error of 0.44 eV, against a bar of 0.40 and 0.38 for predicting no change", "work of separation": "an error in a change of 1.04 J/m², against a bar of 0.45 and 0.54 for predicting no change"}}, "known_limit": "Against measurements of liquid metals on crystals with a gap, this method's works of separation did worse than predicting no change. They are those of ideal, clean faces, and can be many times the measured ones, above all on diamond, SiC and nitrides. Our DFT code often warns that a k-mesh, which is shifted off Γ, lacks the crystal's symmetry. For 107 bulk crystals with that warning, the HSE06 gaps were within 0.1 eV of VASP's. Its effect on the slabs is untested.", "warnings": ["Nothing tests how far the two crystals would react in time, or whether this interface could be grown. Other faces, endings or oxygen contents can give very different values."], "caution": "Some of these results are doubtful; see the notes after them.", "substrate": {"formula": "Cu2CdSiTe4", "space_group": "I-42m", "lattice_lengths_A": [6.119, 6.119, 11.788], "face": "(103)", "cells_in_the_ending": 1, "outer_planes_before_relaxing": "Cu, Te at 0.4 Å, Cd at 0.8 Å, Te at 1.3 Å", "on_the_relaxed_bare_face": "each element's outermost atom lies at a depth of 0.0 Å for Te, 0.8 Å for Cu, 1.1 Å for Cd and 2.1 Å for Si", "hse06_gap_eV": 1.14, "r2scan_rvv10_gap_without_spin_orbit_coupling_eV": 0.75, "spin_orbit_coupling_included": true, "bare_ionisation_energy_eV": 5.03, "bare_electron_affinity_eV": 3.89}, "film": {"formula": "ZrB2", "space_group": "P6/mmm", "lattice_lengths_A": [3.165, 3.165, 3.547], "face": "(0001)", "cells_in_the_ending": 1, "outer_planes_before_relaxing": "Zr, B₂ at 1.8 Å", "on_the_relaxed_bare_face": "each element's outermost atom lies at a depth of 0.0 Å for Zr and 1.7 Å for B", "note": "The lattice lengths are the unstrained crystal's, and the bare levels the strained film's.", "bare_work_function_eV": 4.74}, "fit": "8 cells of ZrB₂(0001) on 1 of Cu₂CdSiTe₄(103), with [11-20] along [010], in 66.8 Å² and 152 atoms; the film is strained by −0.5% and −3.3% in the plane and +1.5% along its normal", "values": {"electron_barrier_eV": 0.82, "hole_barrier_eV": 0.32, "work_of_separation_J_per_m2": 2.78, "shortest_distance_across_A": 2.69, "interface_dipole_eV": 0.03}, "standard_errors": {"work_of_separation_J_per_m2": 0.06, "electron_barrier_eV": 0.01, "hole_barrier_eV": 0.01, "interface_dipole_eV": 0.03, "shortest_distance_across_A": 0.01}, "definitions": {"electron_barrier_eV": "The substrate's conduction edge less the Fermi level.", "hole_barrier_eV": "The Fermi level less the substrate's valence edge.", "work_of_separation_J_per_m2": "The energy to part the interface into two relaxed slabs, with the film still strained.", "shortest_distance_across_A": "The shortest distance between an atom of the substrate and one of the film.", "interface_dipole_eV": "How far joining raises the film's levels against the substrate's, from where a common vacuum level puts them.", "standard_errors": "Rough allowances for tied endings, a field in a slab, charge in r²SCAN's bands or a semimetal's gap on the k-mesh. They aren't statistical, and leave out the method's own error."}, "search": ["the learned potential PET-MAD, with D3's dispersion, relaxed 32 placings of 4 pairs of endings, and has a work of separation of 2.81 J/m² for this one", "Cu₂CdSiTe₄ ends, before relaxing and in one cell of its face, in Cu, Te at 0.4 Å, Cd at 0.8 Å, Te at 1.3 Å", "ZrB₂ ends, before relaxing and in one cell of its face, in Zr, B₂ at 1.8 Å"], "other_endings": ["in the same DFT with Cu₂CdSiTe₄ ending in Te, Si at 0.6 Å, CuTe at 1.3 Å, Te at 1.8 Å, which ranks 0.11 J/m² behind: electron barrier 0.79 eV, hole barrier 0.35 eV, dipole −0.04 eV and work of separation 2.67 J/m², with a bare ionisation energy of 5.13 eV for Cu₂CdSiTe₄ and Zr–Si nearest across (its joined cell's furthest atom, of Cu, moved 2.83 Å; less sure, for a rearranged joined cell and the start of a reaction or of mixing)", "in the same DFT with ZrB₂ ending in B₂, Zr at 1.8 Å, which ranks 0.87 J/m² behind: electron barrier 0.81 eV, hole barrier 0.33 eV, dipole +1.44 eV and work of separation 1.90 J/m², with a bare work function of 6.14 eV for ZrB₂ and B–Cu nearest across (its joined cell's furthest atom, of Cu, moved 1.40 Å; less sure, for a rearranged joined cell, a rearranged bare slab and the start of a reaction or of mixing)", "another pair of endings ties with the first, in this ranking or in the potential's alone, so its values could have come first"], "bonding": "shortest distance across 2.69 Å (Zr–Si, the film's atom first); contacts within 1.17 times their covalent radii and 0.7 Å of both atoms' shortest: Zr–Si 4.5 per nm² at 2.69–2.89 Å, Zr–Cu 9.0 per nm² at 2.70–3.35 Å, Zr–Te 13.5 per nm² at 2.80–3.49 Å, Zr–Cd 4.5 per nm² at 3.03–3.27 Å", "structure": {"cell_A": [[6.119, 0.0, 0.0], [-3.06, 10.908, 0.0], [0.0, 0.0, 50.4]], "symbols": "Te Si Te Cu Te Cd Te Cu Te Si Te Cu Te Cd Te Cu Te Si Te Cu Te Cd Te Cu Te Si Te Cu Te Cd Te Cu Te Si Te Cu Te Cd Te Cu Te Si Te Cu Te Cd Te Cu Te Si Te Cu Te Cd Te Cu B B Zr B B Zr B B Zr B B Zr B B Zr B B Zr B B Zr B B Zr B B Zr B B Zr B B Zr B B Zr B B Zr B B Zr B B Zr B B Zr B B Zr B B Zr B B Zr B B Zr B B Zr B B Zr B B Zr B B Zr B B Zr B B Zr B B Zr B B Zr B B Zr B B Zr B B Zr B B Zr", "substrate_atoms": 56, "positions_from_the_learned_potential_A": [[1.33, 1.29, 7.13], [-2.6, 10.26, 8.25], [-1.55, 8.08, 7.93], [3.48, 6.17, 9.14], [4.89, 4.12, 8.76], [3.13, 1.99, 9.22], [1.57, 10.47, 9.76], [-0.15, 8.53, 10.04], [1.35, 6.48, 10.4], [0.0, 4.39, 10.93], [1.43, 2.36, 11.49], [-0.01, 0.26, 11.75], [-1.43, 9.24, 12.15], [3.06, 6.98, 12.59], [4.71, 4.73, 13.03], [3.06, 2.81, 13.41], [4.46, 0.69, 13.66], [-0.0, 9.55, 14.24], [1.4, 7.51, 14.82], [-0.0, 5.39, 15.07], [1.65, 3.47, 15.45], [-0.0, 1.22, 15.89], [-1.4, 9.88, 16.34], [3.06, 7.96, 16.72], [4.46, 5.84, 16.97], [3.06, 3.79, 17.55], [4.46, 1.75, 18.13], [-0.0, 10.54, 18.37], [1.65, 8.62, 18.75], [-0.0, 6.37, 19.2], [1.65, 4.12, 19.64], [-0.0, 2.2, 20.03], [1.4, 0.08, 20.27], [3.06, 8.94, 20.85], [-1.65, 6.9, 21.43], [3.06, 4.78, 21.68], [4.71, 2.86, 22.06], [3.06, 0.61, 22.51], [1.65, 9.27, 22.95], [-0.0, 7.35, 23.33], [1.4, 5.23, 23.58], [-0.0, 3.18, 24.16], [1.38, 1.13, 24.74], [3.26, 9.72, 24.93], [-1.29, 7.86, 25.54], [2.79, 6.05, 25.93], [4.77, 3.77, 26.19], [3.28, 1.72, 26.36], [1.16, 10.26, 26.38], [0.88, 9.73, 28.83], [0.89, 6.43, 28.47], [-0.3, 3.91, 28.62], [2.29, 2.85, 28.55], [5.28, 1.33, 28.35], [-1.98, 9.69, 28.6], [4.2, 6.06, 28.69], [2.42, 1.6, 43.27], [0.89, 0.7, 43.27], [-0.64, 10.7, 41.59], [2.42, 1.61, 39.79], [0.89, 0.7, 39.79], [-0.64, 10.7, 38.0], [2.42, 1.61, 36.2], [0.89, 0.7, 36.2], [-0.64, 10.7, 34.41], [2.42, 1.62, 32.63], [0.89, 0.71, 32.63], [-0.64, 10.72, 30.93], [3.95, 4.33, 43.27], [2.42, 3.43, 43.27], [3.95, 2.52, 41.59], [3.95, 4.33, 39.79], [2.42, 3.43, 39.79], [3.95, 2.52, 38.0], [3.95, 4.33, 36.2], [2.42, 3.43, 36.2], [3.95, 2.52, 34.41], [3.94, 4.33, 32.62], [2.42, 3.43, 32.62], [3.98, 2.54, 30.88], [5.48, 1.6, 43.27], [3.95, 0.7, 43.27], [2.42, 10.7, 41.59], [5.48, 1.61, 39.79], [3.95, 0.7, 39.79], [2.42, 10.7, 38.0], [5.48, 1.61, 36.2], [3.95, 0.7, 36.2], [2.42, 10.7, 34.41], [5.48, 1.6, 32.64], [3.95, 0.71, 32.63], [2.42, 10.69, 30.91], [0.89, 4.33, 43.27], [-0.64, 3.43, 43.27], [0.89, 2.52, 41.59], [0.89, 4.33, 39.79], [-0.64, 3.43, 39.79], [0.89, 2.52, 38.0], [0.89, 4.33, 36.2], [-0.64, 3.43, 36.2], [0.89, 2.52, 34.41], [0.9, 4.33, 32.62], [-0.64, 3.44, 32.63], [0.83, 2.51, 30.92], [2.42, 7.06, 43.27], [0.89, 6.16, 43.27], [2.42, 5.24, 41.59], [2.42, 7.06, 39.79], [0.89, 6.16, 39.79], [2.42, 5.25, 38.0], [2.42, 7.06, 36.2], [0.89, 6.16, 36.2], [2.42, 5.24, 34.4], [2.42, 7.05, 32.62], [0.9, 6.15, 32.62], [2.42, 5.23, 30.79], [-0.64, 7.06, 43.27], [3.95, 6.16, 43.27], [-0.64, 5.24, 41.59], [-0.64, 7.06, 39.79], [3.95, 6.16, 39.79], [-0.64, 5.25, 38.0], [-0.64, 7.06, 36.2], [3.95, 6.16, 36.2], [-0.64, 5.24, 34.4], [-0.64, 7.06, 32.63], [3.94, 6.15, 32.62], [-0.65, 5.27, 30.92], [0.89, 9.78, 43.27], [-0.64, 8.88, 43.27], [0.89, 7.97, 41.59], [0.89, 9.79, 39.79], [-0.64, 8.88, 39.79], [0.89, 7.97, 38.0], [0.89, 9.79, 36.2], [-0.64, 8.88, 36.2], [0.89, 7.97, 34.41], [0.89, 9.79, 32.64], [-0.64, 8.88, 32.63], [0.9, 7.97, 30.93], [-2.17, 9.78, 43.27], [2.42, 8.88, 43.27], [-2.17, 7.97, 41.59], [-2.17, 9.79, 39.79], [2.42, 8.88, 39.79], [-2.17, 7.97, 38.0], [-2.17, 9.79, 36.2], [2.42, 8.88, 36.2], [-2.17, 7.97, 34.4], [-2.17, 9.78, 32.63], [2.42, 8.88, 32.63], [-2.18, 7.95, 30.89]], "relaxed_positions_A": [[1.33, 1.29, 7.13], [-2.6, 10.26, 8.25], [-1.55, 8.08, 7.93], [3.48, 6.17, 9.14], [4.89, 4.12, 8.76], [3.13, 1.99, 9.22], [1.57, 10.47, 9.76], [-0.15, 8.53, 10.04], [1.35, 6.48, 10.4], [0.0, 4.39, 10.93], [1.43, 2.36, 11.49], [-0.01, 0.26, 11.75], [-1.43, 9.24, 12.15], [3.06, 6.98, 12.59], [4.71, 4.73, 13.03], [3.06, 2.81, 13.41], [4.46, 0.69, 13.66], [0.0, 9.55, 14.24], [1.4, 7.51, 14.82], [0.0, 5.39, 15.07], [1.65, 3.47, 15.45], [0.0, 1.22, 15.89], [-1.4, 9.88, 16.34], [3.06, 7.96, 16.72], [4.46, 5.84, 16.97], [3.06, 3.79, 17.55], [4.46, 1.75, 18.13], [0.0, 10.54, 18.37], [1.65, 8.62, 18.75], [0.0, 6.37, 19.2], [1.65, 4.12, 19.64], [0.0, 2.2, 20.03], [1.4, 0.08, 20.27], [3.06, 8.94, 20.85], [-1.65, 6.9, 21.43], [3.06, 4.78, 21.68], [4.71, 2.86, 22.06], [3.06, 0.61, 22.51], [1.65, 9.27, 22.95], [0.0, 7.35, 23.33], [1.4, 5.23, 23.58], [0.0, 3.18, 24.16], [1.39, 1.14, 24.74], [3.27, 9.75, 24.9], [-1.28, 7.9, 25.51], [2.83, 6.05, 25.91], [4.77, 3.75, 26.21], [3.3, 1.68, 26.35], [1.21, 10.23, 26.41], [1.07, 9.72, 28.86], [0.91, 6.38, 28.5], [-0.24, 3.95, 28.61], [2.26, 2.61, 28.58], [5.26, 1.39, 28.41], [-1.95, 9.56, 28.65], [4.2, 6.2, 28.76], [2.39, 1.61, 43.34], [0.86, 0.71, 43.34], [-0.67, 10.7, 41.66], [2.39, 1.61, 39.85], [0.86, 0.71, 39.85], [-0.67, 10.7, 38.06], [2.39, 1.61, 36.27], [0.86, 0.71, 36.26], [-0.67, 10.7, 34.48], [2.39, 1.62, 32.69], [0.86, 0.71, 32.69], [-0.66, 10.73, 30.94], [3.92, 4.33, 43.34], [2.39, 3.43, 43.34], [3.92, 2.52, 41.66], [3.92, 4.34, 39.85], [2.39, 3.43, 39.85], [3.92, 2.52, 38.06], [3.92, 4.34, 36.27], [2.39, 3.43, 36.26], [3.91, 2.53, 34.48], [3.91, 4.34, 32.68], [2.39, 3.44, 32.68], [3.94, 2.54, 30.94], [5.45, 1.61, 43.34], [3.92, 0.71, 43.34], [2.39, 10.7, 41.66], [5.45, 1.61, 39.85], [3.92, 0.71, 39.85], [2.39, 10.7, 38.06], [5.45, 1.61, 36.27], [3.92, 0.71, 36.26], [2.39, 10.7, 34.48], [5.44, 1.62, 32.7], [3.92, 0.72, 32.69], [2.4, 10.7, 30.97], [0.86, 4.33, 43.34], [-0.67, 3.43, 43.34], [0.86, 2.52, 41.66], [0.86, 4.34, 39.85], [-0.67, 3.43, 39.85], [0.86, 2.52, 38.06], [0.86, 4.34, 36.27], [-0.67, 3.43, 36.26], [0.86, 2.53, 34.48], [0.86, 4.34, 32.68], [-0.68, 3.44, 32.69], [0.82, 2.52, 30.98], [2.39, 7.06, 43.34], [0.86, 6.16, 43.34], [2.39, 5.25, 41.66], [2.39, 7.06, 39.85], [0.86, 6.16, 39.85], [2.39, 5.25, 38.06], [2.39, 7.06, 36.27], [0.86, 6.16, 36.26], [2.38, 5.25, 34.48], [2.38, 7.05, 32.68], [0.86, 6.15, 32.68], [2.4, 5.25, 30.87], [-0.67, 7.06, 43.34], [3.92, 6.16, 43.34], [-0.67, 5.25, 41.66], [-0.67, 7.06, 39.85], [3.92, 6.16, 39.85], [-0.67, 5.25, 38.06], [-0.67, 7.06, 36.27], [3.92, 6.16, 36.26], [-0.67, 5.25, 34.47], [-0.68, 7.06, 32.69], [3.91, 6.15, 32.68], [-0.67, 5.27, 30.96], [0.86, 9.79, 43.34], [-0.67, 8.89, 43.34], [0.86, 7.98, 41.66], [0.86, 9.79, 39.85], [-0.67, 8.89, 39.85], [0.86, 7.98, 38.06], [0.86, 9.79, 36.27], [-0.67, 8.89, 36.26], [0.86, 7.97, 34.48], [0.86, 9.8, 32.69], [-0.67, 8.89, 32.68], [0.84, 7.97, 30.95], [-2.2, 9.79, 43.34], [2.39, 8.89, 43.34], [-2.2, 7.98, 41.66], [-2.2, 9.79, 39.85], [2.39, 8.89, 39.85], [-2.2, 7.98, 38.06], [-2.2, 9.79, 36.27], [2.39, 8.89, 36.26], [-2.2, 7.97, 34.48], [-2.2, 9.79, 32.69], [2.38, 8.88, 32.69], [-2.22, 7.94, 30.97]], "largest_force_eV_per_A": 0.063}, "notes_on_the_results": {"warnings": ["The joined cell has rearranged, moving an atom of Si in Cu₂CdSiTe₄ by 2.2 Å, and another search could end elsewhere.", "Alone, the slab of Cu₂CdSiTe₄ has rearranged, moving an atom of Cu by 1.2 Å. Its bare levels are that slab's, and the work is measured against it."]}, "run_times": ["structure search with the learned potential PET-MAD and D3 (152 atoms): 454 s on 16 vCPUs (AMD EPYC).", "r²SCAN+rVV10 potentials and edges of a bulk crystal in our DFT code (8 atoms): 8 s on 16 vCPUs (AMD EPYC).", "HSE06 band edges of a bulk crystal in our DFT code (8 atoms): 15 s on 16 vCPUs (AMD EPYC).", "r²SCAN+rVV10 relaxation of a slab in our DFT code, 7 runs (56 to 152 atoms): 88 to 1,029 s each on 16 vCPUs (AMD EPYC, Intel Xeon).", "r²SCAN+rVV10 single point of a slab in our DFT code, 7 runs (56 to 152 atoms): 102 to 578 s each on 16 vCPUs (Intel Xeon)."]}